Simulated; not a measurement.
{"formula": "La4Ni3Ge12", "space_group": "Pmm2", "property": "plasma frequency and Fermi velocity", "method": {"name": "r²SCAN", "program": "The DFT code and BoltzTraP2 26.3.1", "known_error": "In our tests on 28 metals, its plasma frequencies missed the measured ones by 13% in the median and were mostly too high, most of all in the magnets Fe and FeSn, at 1.7 and 2.6 times the measured."}, "notes": ["BoltzTraP2 interpolated the bands from 272 irreducible k-points. The sums over the Fermi surface are at 300 K, without spin–orbit coupling. The plasma frequency is Drude's, unscreened. All electrons are taken to have one mean free path λ, which isn't calculated. Correlations that make electrons heavier are left out."], "structure": {"cell": {"a": 4.134, "b": 4.21, "c": 22.1}, "sites": [["La", "1a", 0, 0, 0], ["La", "1a", 0, 0, 0.331], ["La", "1c", 0.5, 0, 0.4964], ["La", "1c", 0.5, 0, 0.8308], ["Ni", "1b", 0, 0.5, 0.5559], ["Ni", "1b", 0, 0.5, 0.77], ["Ni", "1d", 0.5, 0.5, 0.2729], ["Ge", "1a", 0, 0, 0.6076], ["Ge", "1a", 0, 0, 0.7188], ["Ge", "1b", 0, 0.5, 0.1077], ["Ge", "1b", 0, 0.5, 0.2198], ["Ge", "1b", 0, 0.5, 0.4481], ["Ge", "1b", 0, 0.5, 0.8785], ["Ge", "1c", 0.5, 0, 0.1087], ["Ge", "1c", 0.5, 0, 0.2202], ["Ge", "1d", 0.5, 0.5, 0.3802], ["Ge", "1d", 0.5, 0.5, 0.6076], ["Ge", "1d", 0.5, 0.5, 0.7189], ["Ge", "1d", 0.5, 0.5, 0.947]], "relaxed_in": "r²SCAN", "starting_structure": "a guess, made by putting other elements into another crystal's structure, and relaxing or resizing it with learned potentials"}, "values": {"plasma_frequency_eV": 3.5, "rms_fermi_velocity_1e5_m_per_s": 5.8, "resistivity_times_mean_free_path_1e-16_ohm_m2": 25.5, "lowest_plasma_frequency_eV": 1.16, "highest_plasma_frequency_eV": 4.53, "resistivity_times_mean_free_path_along_best_axis_1e-16_ohm_m2": 15.0, "resistivity_times_mean_free_path_along_worst_axis_1e-16_ohm_m2": 182}, "ground_state": {"method": "r²SCAN", "program": "dft", "energy_above_hull_meV_per_atom": 37, "magnetic_order": "none"}, "notes_on_the_results": {"notes": ["The plasma frequency is 4.53 eV along a, 3.85 along b and 1.16 along c, with a root mean square of 3.50. On their own k-mesh, these sums have 0.28 states per eV and atom at the Fermi level.", "The resistivity times λ is 15.0 × 10⁻¹⁶ Ω m² along a, 22.0 along b and 182 along c, with a harmonic mean of 25.5."]}, "run_times": {"this_property": ["r²SCAN single point with band energies, 5 runs (19 atoms, 128 k-points): from 36 s (bands at 55 k-points) to 4.1 min (bands at 320 k-points) on 16 vCPUs, summing to 9.8 min.", "BoltzTraP2, band interpolation and Boltzmann transport, 3 runs (19 atoms, 8 bands): from 4 s (55 irreducible k-points) to 4 s (272 irreducible k-points) on 4 vCPUs (AMD EPYC), summing to 12 s.", "Together these used 2.6 vCPU-hours."]}}